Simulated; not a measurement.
{"material": "P6₃/mmc Pr(0001) on Pn-3m Ag₂O(110)", "family": "metals on semiconductors and insulators", "design": {"substrate": "Ag2O", "film": "Pr", "fit": 1}, "method": "Our DFT code. r²SCAN+rVV10 with PAW at 480 eV and a dipole correction, on two stoichiometric slabs that meet at one interface, in vacuum. A metal's slab is about 12 Å thick, and another's about 18 to 22 Å, or less in the densest crystals. The learned potential PET-MAD, with D3, thins the strained film, relaxes each slab's far face, and searches the placings of a few stored endings. It moves a magnetic metal, and some other magnets, only as a whole, and those thin as a usual metal does. For up to three pairs of endings, DFT then relaxes up to 6 Å on each side of the interface, with the rest of the film rigid, and the same atoms of each slab alone. The values are those of the pair with the highest work of separation less the cost of its two cuts, which is the potential's less what the bare slabs gain in DFT. Band edges are the unstrained bulk crystals' in HSE06, plus spin–orbit shifts from r²SCAN in VASP where an element is as heavy as Cu (in a magnet, only with Se, Br, Te or I). They are lined up by the atoms' potentials in each slab's middle, and followed to the interface along any field there. Where a metal's carriers enter r²SCAN's own bands, they are read just behind the relaxed atoms. The crystals were relaxed once beforehand in VASP's r²SCAN+rVV10, and PET-MAD ranked their faces.", "check_against_measurements": {"summary": "The barriers were compared with published measurements on 249 pairs, whatever face was measured and with a pair's two barriers related by its measured gap, and were 0.45 eV off for electrons and 0.53 for holes (root mean square), with the largest misses on wide gaps. Their differences between two substrates under one metal beat predicting none, though for electrons only narrowly without the gaps of over 5 eV, but those between two metals on one substrate didn't: they were 0.44 eV off against 0.38, though 70% of those measured at 0.2 eV or more had the right sign. The works were compared with those of 62 pairs, mostly from liquid drops on ceramics or glass and then raised by 28% (the median by which the solid metals' calculated surface energies exceed their liquids' measured surface tensions), and were 0.76 J/m² too high on average, most of all on nitrides, SiC and diamond, and their differences were worse than predicting none (1.04 against 0.54 J/m²). The dipole is unchecked. Where two metals' barriers were calculated to differ by 0.65 eV or more, the measured difference was typically a third of that, so a ranking of metals is the calculation's, and may not hold in real contacts. The 25 electron barriers that were calculated at 0.6 eV or less, with 1.5 eV or more for holes, were 0.5 eV too low on average. About a fifth of the library was added after this comparison: most of its magnets, ordered alloys and semimetals, every crystal of over 24 atoms, and those with Pr, Nd or a noble gas. Eleven electron barriers with those metals, seven of them Cr's, were then 0.77 eV off, or 0.43 without Cr on BN, which was 2.2 eV too low. Three more were stopped unfinished.", "properties": {"electron barrier": {"bar": "missed, with an error in a change of substrate of 0.63 eV, against a bar of 0.40 and 1.31 for predicting no change", "least_change_taken_as_resolved": "0.65 eV"}, "hole barrier": {"bar": "missed, with an error in a change of substrate of 0.80 eV, against a bar of 0.40 and 1.71 for predicting no change", "least_change_taken_as_resolved": "0.8 eV"}}, "failed": {"a barrier's change between two metals on one substrate": "an error of 0.44 eV, against a bar of 0.40 and 0.38 for predicting no change", "work of separation": "an error in a change of 1.04 J/m², against a bar of 0.45 and 0.54 for predicting no change"}}, "known_limit": "Against measurements of liquid metals on crystals with a gap, this method's works of separation did worse than predicting no change. They are those of ideal, clean faces, and can be many times the measured ones, above all on diamond, SiC and nitrides.", "no_result": "In the learned potential PET-MAD the two crystals' atoms mix at once, so the search found no abrupt interface.", "run_times": ["HSE06 band edges of a bulk crystal in our DFT code (6 atoms): 6 s on 16 vCPUs (AMD EPYC).", "r²SCAN+rVV10 potentials and edges of a bulk crystal in our DFT code (6 atoms): 4 s on 16 vCPUs (AMD EPYC)."]}